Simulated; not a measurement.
{"formula": "YMnRuC2", "space_group": "I-4m2", "property": "magnetic ground state among collinear orders", "method": {"name": "r²SCAN", "program": "dft", "known_error": "On metals of V to Ni other than oxides and halides in our tests, it told rightly whether a magnet has a net moment or is an antiferromagnet in 82 of 96, made strong magnets' net moments 14% too large on average, and gave moments to 13 of 22 that have no magnetic order. Its competing phases and elements may have used any of our builds. Put on one zero, their energies agreed within 0.13 meV per atom in nine of ten, but about one magnetic run in fifty ended in another state."}, "notes": ["The moments are spins alone, and a site's is that within a sphere whose radius is about 0.4 of its atom's shortest bond.", "Moments that are too large can reverse the polarisation's sign, as they do in iron.", "In our tests r²SCAN made most magnetic metals' net moments too large, a few by over half. A weak moment can be several times too large, and even a large one may not be real."], "caution": "Some of these results are doubtful; see the notes after them.", "values": {"magnetic_order": "ferromagnetic", "kind_of_order_is_decided_in_this_method": false, "net_moment_μB_per_formula_unit": 2.38, "magnetisation_T": 0.43, "site_moments_μB": {"Y": -0.1, "Mn": 2.4, "Ru": 0.07, "C": -0.07}, "spin_polarisation_at_fermi_level_percent": -8, "list_of_orders": [{"order": "parallel spins", "energy_meV_per_magnetic_atom": 0}, {"order": "spins opposed in none of the Mn–Mn pairs at 3.53 Å and all at 5.70 Å", "energy_meV_per_magnetic_atom": 2.2}, {"order": "spins opposed in 1/4 of the Mn–Mn pairs at 3.53 Å and 1/4 at 5.70 Å", "energy_meV_per_magnetic_atom": 69}, {"order": "spins opposed in half of the Mn–Mn pairs at 3.53 Å and 1/4 at 5.70 Å", "energy_meV_per_magnetic_atom": 129}, {"order": "spins opposed in all of the Mn–Mn pairs at 3.53 Å and half at 5.70 Å", "energy_meV_per_magnetic_atom": 275}]}, "structure": {"cell": {"a": 3.529, "c": 10.253}, "sites": [["Y", "2a", 0, 0, 0], ["Mn", "2c", 0, 0.5, 0.25], ["Ru", "2d", 0, 0.5, 0.75], ["C", "4e", 0, 0, 0.3559]], "relaxed_in": "r²SCAN", "starting_structure": "a guess, made by putting other elements into a known structure and scaling its cell"}, "ground_state": {"method": "r²SCAN", "program": "dft", "energy_above_hull_meV_per_atom": 256}, "notes_on_the_results": {"notes": ["By their coarse meshes of k-points, the list's energies can be several meV off.", "The polarisation is averaged over about 0.1 eV, and is negative since it favours the minority spin.", "The magnetic order is undecided, since the lowest states are too close to rank with confidence. One of them has opposed spins and no net moment, and the values are for another.", "This is the lowest state found from 15 collinear starts. The list's distances and energies, per Mn, are from rougher runs with fewer k-points, on the structure relaxed from parallel spins. With the two compared states relaxed and with the full k-points, the best other state lies 0.8 meV per Mn higher. The list leaves out further states, from +140 up."]}}